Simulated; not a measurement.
{"reaction": "MoO2(acac)2 + Si2H6 → MoH(O)2(acac) + CH3C(O)CHC(CH3)OSiH2SiH3", "what": "Exchange of ligands in the gas: acac on Mo changes places with H on the Si of Si2H6.", "abbreviations": {"acac": "acetylacetonate, C5H7O2"}, "about": "One reaction of two uncharged molecules in the gas. The first is a precursor for atomic layer or chemical vapour deposition, a fragment of one or the product of its earlier exchanges, and the other a co-reactant, etchant, by-product or radical that it may meet. Such reactions run where doses overlap, and are only analogues of those on a surface. The reaction was listed by rule, so the same pair may react faster in another way, and its molecules may never have been made. Each is taken as a monomer, though some, such as BH3 and many of Al's, dimerise. Formulas show which atoms are joined, and no multiple bonds.", "method": {"program": "PySCF 2.15.1, in Gaussian basis sets with density fitting. Elements beyond Kr have scalar-relativistic core potentials, and lighter ones no relativity.", "search": "The learned potential OrbMol-v2 searched each molecule's shapes, conformers and spins. It sought the path from random guesses with the bonds half made, and by drawing the free molecules together, and followed each saddle down on both sides. Isomers of one complex are taken to interconvert freely.", "structures": "The lowest few forms of each molecule and the lowest path's saddles were relaxed in ωB97X-D3(BJ), in def2-TZVP with def2-SVP on C and H. So were that path's intermediates, and the reactants' complex and the deepest one where the potential binds them by over 34 kJ/mol, in one whole spin. That functional also gave the harmonic vibrations (by finite differences), the dipoles, the Mayer bond orders and the Hirshfeld charges, whose free atoms are spherical, spin-restricted Hartree–Fock ones.", "energies": "Single points on those structures in def2-TZVPD, with no counterpoise correction. ωB97M-V is the main method, and each molecule has the spin that is lowest in it. Open shells are unrestricted, and so is a singlet saddle, pair's complex or molecule with a partly filled d shell, where ωB97X-D3(BJ) finds that lower. Those states were tested for stability only in that functional, from which the others start. The d⁰ molecules of Cr, Ru and Os were tested too, unless a doubt says otherwise, but are taken as open shells only where all four functionals prefer that by 8 kJ/mol or more, since exact exchange favours it. Other singlet molecules are restricted and untested. r²SCAN has no exact exchange, and usually puts barriers too low. Spin–orbit coupling is left out, but for the levels of free O, OH and halogen atoms, which are from separate first-order PBE0 runs in our DFT code.", "thermal_terms": "Ideal gases at 1 bar, of rigid rotors with unscaled harmonic vibrations, each in one conformer. The entropy of modes under about 100 cm⁻¹ is damped by Grimme's formula. All the methods share these terms.", "rates": "Transition-state theory from the free reactants over each saddle, with Eckart's tunnelling. That is in series with their meeting, as hard spheres 5 Å across, and with the products' parting, by detailed balance with such a meeting (or for a single product, with its falling apart at kT/h). They're forward rates, in the limit of high pressure, with any complex in a steady state. An error of 10 kJ/mol changes one eightfold at 300 °C. The shared entropies' error can be tenfold too, and isn't in the spread."}, "known_errors": ["Against measurements on small molecules, ωB97M-V missed three of our five marks. Its reaction enthalpies are off by 7 kJ/mol on average (8%) in 27 cases with no transition metal, which passed, and by 20 (24%) in 14 with one, which missed. Its 16 rates of abstraction are off threefold on average, which passed. Its 12 other rates are off twentyfold, and their changes between like cases by 106%, which missed. The worst are its only two of transition metals: Ti(NMe2)4 with NH3 is ten million times too slow, for no known reason, and Fe(CO)4 with H2, which changes spin, 20,000 times too fast. Its 20 activation energies are off by 7 kJ/mol (42%), which missed. In that order CCSD(T), which lacks that Ti case, is off by 6%, 16%, elevenfold, eightfold and 21%. Four more cases have no calculated rate. Nearly all the rates are of silanes and germanes, and none is of Mo, W, Ru, Rh or Ir, nor of an exchange between centres, a silylation, an addition to an oxo or a transfer of O.", "In 47 random cases with a rate, most of them small, a separate search from other random starts gave one over ten times higher in 1 (2%), by 300,000 times, and over ten times lower in 2.", "DFT refines only the potential's lowest saddle for a stage, unless that fails. "], "molecules": {"MoO2(acac)2": {"spin": "singlet", "reacting_bonds": ["Mo–O 2.00 Å, order 0.58; summed over that group's 2 donor atoms, 0.95"], "charges_e": ["Mo +0.93"], "dipole_D": 7.13, "symmetry_number": 2}, "Si2H6": {"spin": "singlet", "reacting_bonds": ["Si–H 1.49 Å, order 0.95"], "charges_e": ["Si +0.20"], "dipole_D": 0.0, "symmetry_number": 6}, "MoH(O)2(acac)": {"spin": "singlet", "reacting_bonds": ["Mo–H 1.70 Å, order 0.92"], "charges_e": ["Mo +0.86"], "dipole_D": 7.34, "symmetry_number": 1}, "CH3C(O)CHC(CH3)OSiH2SiH3": {"spin": "singlet", "reacting_bonds": ["Si–O 1.70 Å, order 0.93; summed over that group's 2 donor atoms, 1.09"], "charges_e": ["Si +0.28"], "dipole_D": 3.68, "symmetry_number": 1}}, "reaction_enthalpy_at_298_K_kJ_mol": {"ωB97M-V": 75.2, "PW6B95-D3(BJ)": 80.3, "PBE0-D3(BJ)": 82.2, "r²SCAN-D4": 101.3, "range": "26.1 kJ/mol, 31% of their mean size", "signs": "agree"}, "of_which_zero_point_kJ_mol": 2.8, "reaction_entropy_at_298_K_J_mol_K": 42.3, "ωB97M-V_reaction_free_energy_at_1_bar_kJ_mol": {"100 °C": 59.5, "200 °C": 55.5, "300 °C": 51.6, "400 °C": 47.7}, "paths": [{"whole_spin": "singlet", "tries": 208, "path": "The lowest found. A lower one may exist.", "stages": [{"imaginary_mode_cm-1": "94i", "enthalpy_over_the_free_reactants_at_298_K_kJ_mol": {"ωB97M-V": 128.8, "PW6B95-D3(BJ)": 120.1, "PBE0-D3(BJ)": 124.5, "r²SCAN-D4": 132.2, "range": "12.1 kJ/mol, 10% of their mean size", "signs": "agree"}, "of_which_zero_point_kJ_mol": 6.1, "entropy_at_298_K_J_mol_K": -175.8, "parting": ["Mo–O 2.14 Å, order 0.43; summed over that group's 2 donor atoms, 0.45", "Si–H 1.59 Å, order 0.49"], "forming": ["Mo–H 1.84 Å, order 0.44", "Si–O 2.01 Å, order 0.48"], "other_bonds_between_the_two": ["Mo–Si 3.21 Å, order 0.23"], "charge_on_the_first_reactants_atoms_e": 0.13, "structure_Å": "Mo 0.00 0.00 0.00; C -1.54 -0.48 3.99; H -1.93 -1.50 3.87; H -0.52 -0.57 4.41; H -2.18 0.08 4.69; C -1.47 0.18 2.64; O -0.72 -0.47 1.79; C -2.15 1.34 2.37; H -2.75 1.79 3.17; C -2.20 1.95 1.08; C -3.06 3.17 0.88; H -4.01 3.09 1.42; H -3.22 3.34 -0.19; H -2.51 4.04 1.29; O -1.57 1.52 0.09; C 4.84 1.33 -0.98; H 4.84 0.28 -1.32; H 5.09 1.96 -1.85; H 5.60 1.45 -0.20; C 3.45 1.66 -0.50; O 2.59 1.78 -1.42; C 3.23 1.80 0.89; H 4.13 1.82 1.52; C 2.01 1.83 1.54; C 1.93 2.00 3.03; H 1.48 1.10 3.46; H 1.26 2.85 3.25; H 2.91 2.17 3.49; O 0.86 1.71 0.95; O -0.94 -0.91 -1.04; O 1.47 -0.80 0.05; Si 0.90 4.35 -0.59; H 0.75 5.53 -1.49; H -0.23 4.39 0.38; H 2.17 4.51 0.16; Si 0.76 2.45 -1.92; H 0.46 0.95 -1.51; H 1.36 2.51 -3.27; H -0.71 2.55 -2.27"}], "lowest_complexes_found": [{"what": "the products' complex", "enthalpy_over_the_free_reactants_at_298_K_kJ_mol": {"ωB97M-V": 18.5, "PW6B95-D3(BJ)": 23.4, "PBE0-D3(BJ)": 29.5, "r²SCAN-D4": 49.3, "range": "30.8 kJ/mol, 102% of their mean size", "signs": "agree"}, "entropy_at_298_K_J_mol_K": -164.1, "parting": ["Mo–O 4.32 Å, order 0.00", "Si–H 5.71 Å, order 0.00"], "forming": ["Mo–H 1.70 Å, order 0.92", "Si–O 1.70 Å, order 0.92; summed over that group's 2 donor atoms, 1.08"], "charge_on_the_first_reactants_atoms_e": 0.06}]}], "rates": {"°C": [100, 200, 300, 400], "log10_rate_constant_cm3_per_molecule_and_s": {"ωB97M-V": [-33.7, -29.8, -27.2, -25.4], "PW6B95-D3(BJ)": [-32.5, -28.8, -26.4, -24.7], "PBE0-D3(BJ)": [-33.1, -29.3, -26.8, -25.0], "r²SCAN-D4": [-34.2, -30.2, -27.5, -25.6], "range": [1.7, 1.4, 1.1, 0.9]}, "ωB97M-V_log10_chance_per_collision": [-24.2, -20.3, -17.8, -16.0], "ωB97M-V_limited_at_300_°C_by": "a saddle", "ωB97M-V_tunnelling_factor_at_the_highest_saddle": [1.0, 1.0, 1.0, 1.0]}, "doubts": ["Some of these results are doubtful; see the notes after them."], "notes_on_the_results": {"doubts": ["On the potential the singlet saddle's descent towards the reactants stops in a strained form, about 114 kJ/mol over them. The way between the two wasn't sought, so the barrier may be higher."]}, "run_times": ["search over shapes, conformers and spins, with the learned potential OrbMol-v2 (31 atoms): 189 s on 16 vCPUs (AMD EPYC).", "ωB97X-D3(BJ) relaxations and vibrations, and single points in four functionals, in PySCF (31 atoms): 3,719 s on 32 vCPUs (AMD EPYC).", "search over shapes, conformers and spins, with the learned potential OrbMol-v2, 3 runs (8 to 21 atoms): 16 to 72 s each on 4 vCPUs (AMD EPYC, Intel Xeon).", "ωB97X-D3(BJ) relaxations and vibrations, and single points in four functionals, in PySCF (8 atoms): 60 s on 4 vCPUs (AMD EPYC).", "ωB97X-D3(BJ) relaxations and vibrations, and single points in four functionals, in PySCF, 2 runs (18 to 21 atoms): 1,073 to 1,320 s each on 8 vCPUs (AMD EPYC, Intel Xeon).", "search for a reaction's path, with the learned potential OrbMol-v2, 2 runs (39 atoms): 2,511 to 4,224 s each on 16 vCPUs (AMD EPYC, Intel Xeon).", "ωB97X-D3(BJ) saddle search and vibrations, and single points in four functionals, in PySCF (39 atoms): 10,533 s on 32 vCPUs (AMD EPYC).", "ωB97X-D3(BJ) relaxation of a complex, its vibrations, and single points in four functionals, in PySCF (39 atoms): 11,748 s on 32 vCPUs (AMD EPYC)."]}